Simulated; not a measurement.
{"series": "Substitutional Y at the 1/2⟨110⟩ edge dislocation in fcc elements", "what_changes": "the host", "about": "These values are gathered from the members' own records, and the series may have further members that aren't given here. A pair of members is compared in the methods that have both. The methods disagree on it if two put it in opposite orders, each by more than any stated margin, and it's otherwise too close to tell if one is within that margin. Signs are counted likewise. A percentage is null where the mean size is within the margin. Agreement between methods doesn't show that they're right.", "quantities": [{"quantity": "the binding energy at the best place found, in eV (positive for attraction)", "methods_and_checks": ["Plane-wave PAW DFT, on periodic arrays of dislocations 1 to 4 nm apart. PBEsol relaxed the structures, or RPBE those of Fe, Co and Ni, and the other methods are single points. This kind of calculation narrowly missed its check against measurements. r²SCAN gave 9 of 13 bindings within a factor of 1.5 (median error 18%), while H in Al, N in Fe, O in Ta and Ag in Al were 36 to 70% too weak. Differences between like cases had 13 of 16 signs right, but a median error of 53%, where 50% was allowed. That covers only the hosts Al, Fe, Ni, Cu, Ag, Ta and W."], "members": [{"member": "Al", "RPBE": 0.9}, {"member": "Ni"}, {"member": "Cu"}, {"member": "Rh"}, {"member": "Pd"}, {"member": "Ir"}, {"member": "Pt"}, {"member": "Au", "r²SCAN": 0.4}]}]}